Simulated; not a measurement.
{"reaction": "Zr(OH)F3 + H2O → Zr(OH)2F2 + HF", "what": "Protolysis in the gas: the OH of H2O takes the place of F on Zr, and that leaves with its H.", "about": "One reaction of two uncharged molecules in the gas. The first is a precursor for atomic layer or chemical vapour deposition, a fragment of one or the product of its earlier exchanges, and the other a co-reactant, etchant, by-product or radical that it may meet. Such reactions run where doses overlap, and are only analogues of those on a surface. The reaction was listed by rule, so the same pair may react faster in another way, and its molecules may never have been made. Each is taken as a monomer, though some, such as BH3 and many of Al's, dimerise. Formulas show which atoms are joined, and no multiple bonds.", "method": {"program": "PySCF 2.15.1, in Gaussian basis sets with density fitting. Elements beyond Kr have scalar-relativistic core potentials, and lighter ones no relativity.", "search": "The learned potential OrbMol-v2 searched each molecule's shapes, conformers and spins. It sought the path from random guesses with the bonds half made, and by drawing the free molecules together, and followed each saddle down on both sides. Isomers of one complex are taken to interconvert freely.", "structures": "The lowest few forms of each molecule and the lowest path's saddles were relaxed in ωB97X-D3(BJ), in def2-TZVP with def2-SVP on C and H. So were that path's intermediates, and the reactants' complex and the deepest one where the potential binds them by over 34 kJ/mol, in one whole spin. That functional also gave the harmonic vibrations (by finite differences), the dipoles, the Mayer bond orders and the Hirshfeld charges, whose free atoms are spherical, spin-restricted Hartree–Fock ones.", "energies": "Single points on those structures in def2-TZVPD, with no counterpoise correction. ωB97M-V is the main method, and each molecule has the spin that is lowest in it. Open shells are unrestricted, and so is a singlet saddle, pair's complex or molecule with a partly filled d shell, where ωB97X-D3(BJ) finds that lower. Those states were tested for stability only in that functional, from which the others start. The d⁰ molecules of Cr, Ru and Os were tested too, unless a doubt says otherwise, but are taken as open shells only where all four functionals prefer that by 8 kJ/mol or more, since exact exchange favours it. Other singlet molecules are restricted and untested. r²SCAN has no exact exchange, and usually puts barriers too low. Spin–orbit coupling is left out, but for the levels of free O, OH and halogen atoms, which are from separate first-order PBE0 runs in our DFT code.", "CCSD(T)": "On restricted Hartree–Fock orbitals with a frozen core, in def2-TZVPP, plus MP2's change on going to def2-QZVPP. It isn't extrapolated to a complete basis. Transition metals' outer s and p shells, and the d shells of Ga to Br and In to I, are correlated in these valence bases with no counterpoise correction, which overbinds their saddles and complexes (by up to 26 kJ/mol, or 39%, in a few tests in MP2).", "thermal_terms": "Ideal gases at 1 bar, of rigid rotors with unscaled harmonic vibrations, each in one conformer. The entropy of modes under about 100 cm⁻¹ is damped by Grimme's formula. All the methods share these terms.", "rates": "Transition-state theory from the free reactants over each saddle, with Eckart's tunnelling. That is in series with their meeting, as hard spheres 5 Å across, and with the products' parting, by detailed balance with such a meeting (or for a single product, with its falling apart at kT/h). They're forward rates, in the limit of high pressure, with any complex in a steady state. An error of 10 kJ/mol changes one eightfold at 300 °C. The shared entropies' error can be tenfold too, and isn't in the spread."}, "known_errors": ["Against measurements on small molecules, ωB97M-V missed three of our five marks. Its reaction enthalpies are off by 7 kJ/mol on average (8%) in 27 cases with no transition metal, which passed, and by 20 (24%) in 14 with one, which missed. Its 16 rates of abstraction are off threefold on average, which passed. Its 12 other rates are off twentyfold, and their changes between like cases by 106%, which missed. The worst are its only two of transition metals: Ti(NMe2)4 with NH3 is ten million times too slow, for no known reason, and Fe(CO)4 with H2, which changes spin, 20,000 times too fast. Its 20 activation energies are off by 7 kJ/mol (42%), which missed. In that order CCSD(T), which lacks that Ti case, is off by 6%, 16%, elevenfold, eightfold and 21%. Four more cases have no calculated rate. Nearly all the rates are of silanes and germanes, and none is of Mo, W, Ru, Rh or Ir, nor of an exchange between centres, a silylation, an addition to an oxo or a transfer of O.", "In 47 random cases with a rate, most of them small, a separate search from other random starts gave one over ten times higher in 1 (2%), by 300,000 times, and over ten times lower in 2.", "DFT refines only the potential's lowest saddle for a stage, unless that fails. "], "molecules": {"Zr(OH)F3": {"spin": "singlet", "reacting_bonds": ["Zr–F 1.91 Å, order 0.89"], "charges_e": ["Zr +1.01"], "dipole_D": 2.7, "symmetry_number": 3}, "H2O": {"spin": "singlet", "reacting_bonds": ["H–O 0.96 Å, order 1.00"], "dipole_D": 2.05, "symmetry_number": 2}, "Zr(OH)2F2": {"spin": "singlet", "reacting_bonds": ["Zr–O 1.91 Å, order 0.93"], "charges_e": ["Zr +0.96"], "dipole_D": 3.34, "symmetry_number": 2}, "HF": {"spin": "singlet", "reacting_bonds": ["H–F 0.93 Å, order 0.97"], "dipole_D": 1.9, "symmetry_number": 1}}, "reaction_enthalpy_at_298_K_kJ_mol": {"ωB97M-V": 45.7, "PW6B95-D3(BJ)": 45.8, "PBE0-D3(BJ)": 46.5, "r²SCAN-D4": 50.9, "CCSD(T)": 42.5, "range": "8.4 kJ/mol, 18% of their mean size", "signs": "agree"}, "of_which_zero_point_kJ_mol": -4.4, "reaction_entropy_at_298_K_J_mol_K": 3.0, "ωB97M-V_reaction_free_energy_at_1_bar_kJ_mol": {"100 °C": 44.5, "200 °C": 43.9, "300 °C": 43.0, "400 °C": 42.0}, "paths": [{"whole_spin": "singlet", "tries": 240, "path": "The lowest found. A lower one may exist.", "stages": [{"saddle_between": "the reactants' complex and the products' complex, by descents in DFT", "imaginary_mode_cm-1": "285i", "enthalpy_over_the_free_reactants_at_298_K_kJ_mol": {"ωB97M-V": 7.0, "PW6B95-D3(BJ)": 12.5, "PBE0-D3(BJ)": 7.8, "r²SCAN-D4": 1.5, "CCSD(T)": 5.5, "range": "11.0 kJ/mol, of values near zero", "signs": "too near zero to tell"}, "of_which_zero_point_kJ_mol": -0.3, "entropy_at_298_K_J_mol_K": -134.2, "parting": ["Zr–F 2.29 Å, order 0.35", "H–O 1.30 Å, order 0.34"], "forming": ["Zr–O 2.08 Å, order 0.61", "H–F 1.08 Å, order 0.59"], "charge_on_the_first_reactants_atoms_e": -0.02, "structure_Å": "Zr 0.00 0.00 0.00; F -1.54 -1.03 0.48; F 1.12 1.55 -1.26; F 1.15 -1.35 -0.72; O 0.63 0.70 1.65; H 0.99 1.08 2.45; O -1.09 1.26 -1.26; H -1.96 1.42 -1.62; H 0.09 1.71 -1.54"}], "lowest_complexes_found": [{"what": "the reactants' complex", "enthalpy_over_the_free_reactants_at_298_K_kJ_mol": {"ωB97M-V": -64.2, "PW6B95-D3(BJ)": -60.1, "PBE0-D3(BJ)": -59.0, "r²SCAN-D4": -64.6, "range": "5.6 kJ/mol, 9% of their mean size", "signs": "agree"}, "entropy_at_298_K_J_mol_K": -131.2, "parting": ["Zr–F 1.94 Å, order 0.82", "H–O 0.97 Å, order 0.96"], "forming": ["Zr–O 2.41 Å, order 0.26", "H–F 2.45 Å, order 0.00"], "charge_on_the_first_reactants_atoms_e": -0.22}]}], "rates": {"°C": [100, 200, 300, 400], "log10_rate_constant_cm3_per_molecule_and_s": {"ωB97M-V": [-15.6, -14.4, -13.9, -13.7], "PW6B95-D3(BJ)": [-15.7, -14.8, -14.4, -14.1], "PBE0-D3(BJ)": [-15.7, -14.5, -14.0, -13.7], "r²SCAN-D4": [-16.2, -14.7, -13.8, -13.4], "CCSD(T)": [-15.1, -14.1, -13.8, -13.5], "range": [1.1, 0.7, 0.6, 0.7]}, "ωB97M-V_log10_chance_per_collision": [-6.3, -5.2, -4.7, -4.5], "ωB97M-V_limited_at_300_°C_by": "a saddle", "ωB97M-V_tunnelling_factor_at_the_highest_saddle": [1.0, 1.0, 1.0, 1.0]}, "run_times": ["search over shapes, conformers and spins, with the learned potential OrbMol-v2, 4 runs (2 to 7 atoms): 12 to 23 s each on 4 vCPUs (AMD EPYC, Intel Xeon).", "ωB97X-D3(BJ) relaxations and vibrations, and single points in four functionals, in PySCF, 2 runs (6 to 7 atoms): 127 to 161 s each on 8 vCPUs (AMD EPYC).", "ωB97X-D3(BJ) relaxations and vibrations, and single points in four functionals, in PySCF, 2 runs (2 to 3 atoms): 10 to 18 s each on 4 vCPUs (AMD EPYC).", "search for a reaction's path, with the learned potential OrbMol-v2, 2 runs (9 atoms): 146 to 332 s each on 16 vCPUs (AMD EPYC).", "ωB97X-D3(BJ) saddle search and vibrations, and single points in four functionals, in PySCF (9 atoms): 988 s on 8 vCPUs (AMD EPYC).", "ωB97X-D3(BJ) relaxation of a complex, its vibrations, and single points in four functionals, in PySCF (9 atoms): 751 s on 8 vCPUs (AMD EPYC).", "CCSD(T) in a triple-zeta basis, and MP2 in that and a quadruple-zeta one, in PySCF (9 atoms): 820 s on 16 vCPUs (AMD EPYC).", "CCSD(T) in a triple-zeta basis, and MP2 in that and a quadruple-zeta one, in PySCF, 2 runs (6 to 7 atoms): 256 to 297 s each on 8 vCPUs (AMD EPYC, Intel Xeon).", "CCSD(T) in a triple-zeta basis, and MP2 in that and a quadruple-zeta one, in PySCF, 2 runs (2 to 3 atoms): 4 to 5 s each on 4 vCPUs (AMD EPYC)."]}